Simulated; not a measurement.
{"formula": "Ag2ScF5", "space_group": "Pnma", "property": "effective masses", "method": {"name": "r²SCAN without spin–orbit coupling or phonons, as the bare bands' conductivity masses, averaged over each edge's carriers at 300 K", "program": "The DFT code and BoltzTraP2 26.3.1", "known_error": "We have no test on bands as narrow as its holes', whose masses depend strongly on the functional, and whose real carriers often hop as small polarons, while in our tests the electrons' masses of 12 semiconductors were 8% off HSE06's."}, "notes": ["A carrier's mass is the harmonic mean over directions.", "The distance to the next band is the least at one k-point, among the states within 0.1 eV of the edge.", "Values are capped at 50 mₑ. A heavier mass is only rough, and the interpolation's noise can make it far too light.", "The remaining notes are on the crystal's structure and ground state.", "r²SCAN puts Cu's and Ag's filled d levels too high, so such a compound's gap is typically 1 to 2 eV too narrow, and can close."], "structure": {"cell": {"a": 10.161, "b": 6.65, "c": 6.159}, "sites": [["Ag", "8d", 0.172, 0.0031, 0.0391], ["Sc", "4c", 0.0042, 0.25, 0.5693], ["F", "4c", 0.017, 0.25, 0.9031], ["F", "4c", 0.1662, 0.25, 0.3781], ["F", "4c", 0.3095, 0.25, 0.8334], ["F", "8d", 0.0745, 0.5405, 0.6507]], "relaxed_in": "r²SCAN", "starting_structure": "a guess, made by putting other elements into another crystal's structure, and relaxing or resizing it with learned potentials"}, "values": {"electron_mass_mₑ": 0.54, "electron_masses_by_direction_mₑ": {"along a": 0.52, "along b": 0.54, "along c": 0.57}, "electron_density_of_states_mass_mₑ": 0.54, "effective_density_of_conduction_states_at_300_K_per_cm3": 9.9e+18, "conduction_bottom_at": "Γ", "distance_to_the_next_conduction_band_eV": 1.36, "hole_mass_mₑ": 8.9, "hole_masses_by_direction_mₑ": {"along b": 3.4, "along a": 31, "along c": "over 50"}, "hole_density_of_states_mass_mₑ": 11, "effective_density_of_valence_states_at_300_K_per_cm3": 9.5e+20, "valence_top_at": "Γ", "distance_to_the_next_valence_band_eV": 0.0}, "ground_state": {"method": "r²SCAN", "program": "dft", "energy_above_hull_meV_per_atom": 0, "magnetic_order": "none"}, "notes_on_the_results": {"notes": ["Holes, whose edge lies at Γ: 3.42 mₑ along b, 31.1 along a and 80 along c, with a harmonic mean of 8.89. Their density-of-states mass, with all bands and valleys, is 11.3 mₑ. At the edge's own wavevector, the next band lies 0.05 eV lower. Among the states within 0.1 eV of the edge, that vertical distance falls to zero."]}, "run_times": {"this_property": ["r²SCAN single point with band energies, 5 runs (32 atoms, 24 k-points): from 10 s (bands at 30 k-points) to 53 s (bands at 320 k-points) on 16 vCPUs (AMD EPYC), summing to 2.9 min.", "BoltzTraP2, band interpolation and Boltzmann transport (32 atoms, 16 bands, 274 irreducible k-points): 5 s on 4 vCPUs (AMD EPYC).", "Together these used 46 vCPU-minutes."]}}